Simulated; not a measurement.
{"material": "Cmcm Sr₂Ta₂O₇(010) on R-3m Sr₂NBr(10-14)", "family": "junctions of semiconductors and insulators", "design": {"substrate": "Sr2NBr", "film": "Sr2Ta2O7", "fit": 1}, "method": "One abrupt interface between two stoichiometric slabs in vacuum, at 0 K, with the film strained to the substrate. Indices are on the axes of each space group's standard setting. Each crystal was relaxed beforehand in r²SCAN+rVV10 in VASP. The learned potential PET-MAD ranked its faces and endings, and with D3 chose the arrangement, and but for magnetic metals and some other magnets set the film's thinning and inner displacements and each slab's far face, which DFT holds as they are. r²SCAN+rVV10 in our DFT code (PAW, 480 eV, dipole correction) relaxed up to 6 Å on each side of the interface, and the same atoms of each slab alone, for up to three pairs of endings. The values are those of the pair with the highest work of separation less the cost of its two cuts, which is the potential's less what the bare slabs gain in DFT. Band edges are those of the unstrained bulk crystals in HSE06, plus any spin–orbit shift from r²SCAN in VASP, lined up by the atoms' potentials in each slab's middle, and followed to the interface along any field there.", "check_against_measurements": {"summary": "The valence offsets were compared with published measurements on 103 pairs, whatever face was measured, and the conduction offsets on 40, many of them derived from measured gaps. They were 0.91 and 0.93 eV off (root mean square). Half of the valence offsets were within 0.38 eV, but 19 missed by over 1 eV, and the worst by 3.9 eV. Sorted afterwards, those with a face that is said to be made neutral by a partly filled plane, or with a warning of a field, did no better than predicting no change, and those with a gap of over 6 eV were about 1.2 eV off. The work and the dipole are unchecked. About a fifth of the library was added after this comparison: most of its magnets, ordered alloys and semimetals, every crystal of over 24 atoms, and those with Pr, Nd or a noble gas.", "properties": {"valence offset": {"bar": "missed, with a mean error in a change of 0.92 eV, against a bar of 0.35 and 1.76 for predicting no change", "least_change_taken_as_resolved": "0.95 eV"}, "conduction offset": {"bar": "missed, with a mean error in a change of 0.70 eV, against a bar of 0.35 and 1.42 for predicting no change", "least_change_taken_as_resolved": "0.95 eV"}}}, "known_limit": "Our DFT code often warns that a k-mesh, which is shifted off Γ, lacks the crystal's symmetry. For 107 bulk crystals with that warning, the HSE06 gaps were within 0.1 eV of VASP's. Its effect on the slabs is untested.", "warnings": ["Nothing tests how far the two crystals would react in time, or whether this interface could be grown. Other faces, endings or oxygen contents can give very different values."], "caution": "Some of these results are doubtful; see the notes after them.", "substrate": {"formula": "Sr2NBr", "space_group": "R-3m", "lattice_lengths_A": [3.923, 3.923, 21.849], "face": "(10-14)", "cells_in_the_ending": 1, "outer_planes_before_relaxing": "SrNBr, Sr at 0.5 Å, SrNBr at 3.1 Å", "on_the_relaxed_bare_face": "each element's outermost atom lies at a depth of 0.0 Å for Br, 0.1 Å for Sr and 0.5 Å for N", "hse06_gap_eV": 2.88, "r2scan_rvv10_gap_without_spin_orbit_coupling_eV": 2.2, "spin_orbit_coupling_included": true, "bare_ionisation_energy_eV": 3.74, "bare_electron_affinity_eV": 0.86}, "film": {"formula": "Sr2Ta2O7", "space_group": "Cmcm", "lattice_lengths_A": [3.955, 27.185, 5.689], "face": "(010)", "cells_in_the_ending": 1, "outer_planes_before_relaxing": "SrO₂, TaO at 1.6 Å", "on_the_relaxed_bare_face": "each element's outermost atom lies at a depth of 0.0 Å for O, 0.5 Å for Sr and 1.2 Å for Ta", "note": "The lattice lengths are the unstrained crystal's, and the bare levels the strained film's.", "hse06_gap_eV": 4.36, "r2scan_rvv10_gap_without_spin_orbit_coupling_eV": 3.43, "spin_orbit_coupling_included": true, "bare_ionisation_energy_eV": 7.61, "bare_electron_affinity_eV": 3.25}, "fit": "3 cells of Sr₂Ta₂O₇(010) on 2 of Sr₂NBr(10-14), with [100] along [1-210], in 67.3 Å² and 188 atoms; the film is strained by +0.5% and −0.8% in the plane and +0.3% along its normal", "values": {"valence_offset_eV": -3.57, "conduction_offset_eV": -2.09, "work_of_separation_J_per_m2": 0.91, "shortest_distance_across_A": 2.5, "interface_dipole_eV": 0.31, "alignment": "staggered (type II), with the lower conduction edge in Sr₂Ta₂O₇ and the higher valence edge in Sr₂NBr"}, "standard_errors": {}, "definitions": {"valence_offset_eV": "The film's valence edge less the substrate's.", "conduction_offset_eV": "The film's conduction edge less the substrate's.", "work_of_separation_J_per_m2": "The energy to part the interface into two relaxed slabs, with the film still strained.", "shortest_distance_across_A": "The shortest distance between an atom of the substrate and one of the film.", "interface_dipole_eV": "How far joining raises the film's levels against the substrate's, from where a common vacuum level puts them."}, "search": ["the learned potential PET-MAD, with D3's dispersion, relaxed 32 placings, and has a work of separation of 1.02 J/m² for this one", "Sr₂NBr ends, before relaxing and in one cell of its face, in SrNBr, Sr at 0.5 Å, SrNBr at 3.1 Å", "Sr₂Ta₂O₇ ends, before relaxing and in one cell of its face, in SrO₂, TaO at 1.6 Å"], "other_endings": [], "bonding": "shortest distance across 2.50 Å (Sr–N, the film's atom first); contacts within 1.17 times their covalent radii and 0.7 Å of both atoms' shortest: Sr–N 1.5 per nm² at 2.50 Å, O–Sr 8.9 per nm² at 2.54–2.86 Å, Sr–Br 1.5 per nm² at 3.05 Å", "structure": {"cell_A": [[3.923, 0.0, 0.0], [0.0, 17.154, 0.0], [0.0, 0.0, 60.48]], "symbols": "Sr N Br Sr Sr N Br Sr Sr N Br Sr Sr N Br Sr Sr N Br Sr Sr N Br Sr Sr N Br Sr Sr N Br Sr Sr N Br Sr Sr N Br Sr Sr N Br Sr Sr N Br Sr Sr N Br Sr Sr N Br Sr Sr O O Ta O O O Ta Sr O O O O Sr Ta O O O Ta O O Sr Sr O O Ta O O O Ta Sr O O O O Sr Ta O O O Ta O O Sr Sr O O Ta O O O Ta Sr O O O O Sr Ta O O O Ta O O Sr Sr O O Ta O O O Ta Sr O O O O Sr Ta O O O Ta O O Sr Sr O O Ta O O O Ta Sr O O O O Sr Ta O O O Ta O O Sr Sr O O Ta O O O Ta Sr O O O O Sr Ta O O O Ta O O Sr", "substrate_atoms": 56, "positions_from_the_learned_potential_A": [[1.96, 4.69, 7.84], [3.92, 6.23, 8.25], [3.92, 2.0, 7.82], [1.96, 8.01, 8.29], [3.92, 6.43, 10.73], [1.96, 8.18, 10.91], [1.96, 3.85, 10.9], [0.0, 1.31, 11.13], [1.96, 8.25, 13.54], [3.92, 1.4, 13.8], [3.92, 5.69, 13.8], [1.96, 3.13, 14.05], [3.92, 1.46, 16.42], [1.96, 3.19, 16.68], [1.96, 7.48, 16.68], [3.92, 4.92, 16.94], [1.96, 3.26, 19.31], [3.92, 4.99, 19.57], [3.92, 0.7, 19.57], [1.96, 6.72, 19.82], [3.92, 5.04, 22.18], [1.96, 6.78, 22.4], [1.96, 2.53, 22.41], [3.92, 8.5, 22.72], [1.95, 6.73, 25.02], [3.92, 0.19, 25.13], [3.92, 4.29, 25.27], [1.96, 1.76, 25.68], [1.96, 13.26, 7.84], [3.92, 14.8, 8.25], [3.92, 10.58, 7.82], [1.96, 16.59, 8.29], [3.92, 15.0, 10.73], [1.96, 16.76, 10.91], [1.96, 12.42, 10.9], [0.0, 9.89, 11.13], [1.96, 16.82, 13.54], [3.92, 9.98, 13.8], [3.92, 14.26, 13.8], [1.96, 11.71, 14.05], [3.92, 10.04, 16.42], [1.96, 11.77, 16.68], [1.96, 16.06, 16.68], [3.92, 13.5, 16.94], [1.96, 11.84, 19.31], [3.92, 13.56, 19.57], [3.92, 9.28, 19.57], [1.96, 15.29, 19.82], [3.92, 13.71, 22.26], [1.96, 15.37, 22.39], [1.96, 11.05, 22.51], [3.92, 17.12, 22.69], [1.96, 15.64, 25.27], [3.91, 8.5, 25.34], [3.92, 12.95, 25.33], [1.95, 10.22, 25.69], [1.96, 10.56, 52.14], [3.92, 11.97, 52.65], [3.92, 14.87, 52.66], [3.92, 13.42, 51.54], [1.96, 13.43, 51.16], [3.92, 12.03, 49.81], [3.91, 14.85, 49.82], [3.92, 10.57, 48.59], [1.96, 13.43, 48.56], [1.96, 10.57, 48.36], [3.92, 12.01, 47.1], [3.92, 14.86, 47.09], [1.96, 13.43, 45.82], [1.96, 10.57, 45.65], [3.92, 13.43, 45.59], [3.92, 11.97, 44.38], [3.92, 9.18, 44.38], [1.96, 10.57, 43.04], [3.92, 10.57, 42.74], [3.92, 11.92, 41.45], [3.92, 9.22, 41.46], [1.96, 13.43, 41.28], [3.92, 10.57, 39.28], [1.96, 12.08, 39.1], [1.96, 14.78, 39.1], [1.96, 13.43, 37.82], [3.92, 13.43, 37.51], [1.96, 12.03, 36.18], [1.95, 14.83, 36.18], [1.96, 10.57, 34.96], [3.92, 13.43, 34.91], [3.92, 10.57, 34.73], [1.95, 12.01, 33.47], [1.96, 14.86, 33.46], [3.92, 13.45, 32.17], [3.92, 10.54, 32.08], [1.96, 13.44, 32.0], [1.95, 12.02, 30.73], [1.96, 9.22, 30.81], [3.92, 10.64, 29.47], [1.96, 10.56, 29.17], [1.96, 11.92, 27.91], [1.96, 9.17, 27.96], [3.92, 13.36, 28.43], [1.96, 4.84, 52.14], [3.92, 6.25, 52.65], [3.92, 9.15, 52.66], [3.92, 7.71, 51.54], [1.96, 7.71, 51.16], [3.92, 6.31, 49.81], [3.91, 9.13, 49.82], [3.92, 4.86, 48.59], [1.96, 7.71, 48.56], [1.96, 4.85, 48.36], [3.92, 6.29, 47.1], [3.92, 9.14, 47.09], [1.96, 7.71, 45.82], [1.96, 4.86, 45.65], [3.92, 7.71, 45.59], [3.92, 6.25, 44.38], [3.92, 3.46, 44.38], [1.96, 4.86, 43.04], [3.92, 4.86, 42.74], [3.92, 6.2, 41.45], [3.92, 3.51, 41.46], [1.96, 7.71, 41.28], [3.92, 4.85, 39.28], [1.96, 6.36, 39.1], [1.96, 9.06, 39.1], [1.96, 7.71, 37.82], [3.92, 7.71, 37.51], [1.96, 6.32, 36.18], [1.95, 9.11, 36.18], [1.96, 4.86, 34.96], [3.92, 7.71, 34.91], [3.92, 4.85, 34.73], [1.95, 6.29, 33.47], [1.96, 9.14, 33.46], [3.92, 7.68, 32.16], [3.92, 4.89, 31.98], [1.96, 7.69, 31.97], [1.95, 6.24, 30.71], [1.95, 3.41, 30.71], [3.92, 4.82, 29.35], [1.96, 4.87, 28.97], [1.96, 6.2, 27.71], [1.95, 3.32, 27.98], [3.92, 7.77, 27.82], [1.96, 16.27, 52.14], [3.92, 0.54, 52.65], [3.92, 3.43, 52.66], [3.92, 1.99, 51.54], [1.96, 2.0, 51.16], [3.92, 0.59, 49.81], [3.91, 3.41, 49.82], [3.92, 16.29, 48.59], [1.96, 2.0, 48.56], [1.96, 16.29, 48.36], [3.92, 0.57, 47.1], [3.92, 3.43, 47.09], [1.96, 2.0, 45.82], [1.96, 16.29, 45.65], [3.92, 2.0, 45.59], [3.92, 0.53, 44.38], [3.92, 14.89, 44.38], [1.96, 16.29, 43.04], [3.92, 16.29, 42.74], [3.92, 0.48, 41.45], [3.92, 14.94, 41.46], [1.96, 1.99, 41.28], [3.92, 16.29, 39.28], [1.96, 0.65, 39.1], [1.96, 3.34, 39.1], [1.96, 2.0, 37.82], [3.92, 2.0, 37.51], [1.96, 0.6, 36.18], [1.95, 3.39, 36.18], [1.96, 16.29, 34.96], [3.92, 2.0, 34.91], [3.92, 16.29, 34.73], [1.95, 0.57, 33.47], [1.96, 3.43, 33.46], [3.92, 1.99, 32.11], [3.92, 16.27, 32.03], [1.96, 2.01, 32.02], [1.95, 0.56, 30.74], [1.95, 14.89, 30.73], [3.92, 16.28, 29.42], [1.96, 16.27, 29.06], [1.96, 0.62, 28.0], [1.96, 14.87, 27.85], [3.92, 2.0, 28.96]], "relaxed_positions_A": [[1.96, 4.69, 7.84], [3.92, 6.23, 8.25], [3.92, 2.0, 7.82], [1.96, 8.01, 8.29], [3.92, 6.43, 10.73], [1.96, 8.18, 10.91], [1.96, 3.85, 10.9], [0.0, 1.31, 11.13], [1.96, 8.25, 13.54], [3.92, 1.4, 13.8], [3.92, 5.69, 13.8], [1.96, 3.13, 14.05], [3.92, 1.46, 16.42], [1.96, 3.19, 16.68], [1.96, 7.48, 16.68], [3.92, 4.92, 16.94], [1.96, 3.26, 19.31], [3.92, 4.99, 19.57], [3.92, 0.7, 19.57], [1.96, 6.72, 19.82], [3.92, 5.02, 22.16], [1.96, 6.78, 22.42], [1.96, 2.52, 22.44], [3.92, 8.5, 22.68], [1.96, 6.72, 24.96], [3.92, 0.18, 25.12], [3.92, 4.32, 25.33], [1.96, 1.74, 25.62], [1.96, 13.26, 7.84], [3.92, 14.8, 8.25], [3.92, 10.58, 7.82], [1.96, 16.59, 8.29], [3.92, 15.0, 10.73], [1.96, 16.76, 10.91], [1.96, 12.42, 10.9], [0.0, 9.89, 11.13], [1.96, 16.82, 13.54], [3.92, 9.98, 13.8], [3.92, 14.26, 13.8], [1.96, 11.71, 14.05], [3.92, 10.04, 16.42], [1.96, 11.77, 16.68], [1.96, 16.06, 16.68], [3.92, 13.5, 16.94], [1.96, 11.84, 19.31], [3.92, 13.56, 19.57], [3.92, 9.28, 19.57], [1.96, 15.29, 19.82], [3.92, 13.68, 22.23], [1.96, 15.36, 22.43], [1.96, 11.05, 22.53], [3.92, 17.12, 22.67], [1.96, 15.62, 25.22], [3.92, 8.51, 25.34], [3.92, 12.94, 25.33], [1.96, 10.22, 25.65], [1.96, 10.56, 52.17], [3.92, 11.97, 52.67], [3.92, 14.86, 52.68], [3.92, 13.42, 51.56], [1.96, 13.43, 51.19], [3.92, 12.02, 49.83], [3.92, 14.85, 49.84], [3.92, 10.57, 48.61], [1.96, 13.43, 48.58], [1.96, 10.57, 48.38], [3.92, 12.01, 47.12], [3.92, 14.86, 47.12], [1.96, 13.43, 45.85], [1.96, 10.57, 45.67], [3.92, 13.43, 45.62], [3.92, 11.97, 44.4], [3.92, 9.18, 44.4], [1.96, 10.57, 43.07], [3.92, 10.57, 42.76], [3.92, 11.92, 41.47], [3.92, 9.22, 41.48], [1.96, 13.43, 41.3], [3.92, 10.57, 39.3], [1.96, 12.08, 39.12], [1.96, 14.78, 39.12], [1.96, 13.43, 37.84], [3.92, 13.43, 37.53], [1.96, 12.03, 36.2], [1.96, 14.83, 36.2], [1.96, 10.57, 34.99], [3.92, 13.43, 34.93], [3.92, 10.57, 34.75], [1.96, 12.01, 33.49], [1.96, 14.86, 33.48], [3.92, 13.46, 32.21], [3.92, 10.55, 32.07], [1.96, 13.44, 32.0], [1.96, 12.0, 30.77], [1.96, 9.21, 30.83], [3.92, 10.64, 29.48], [1.96, 10.55, 29.16], [1.96, 11.92, 27.92], [1.96, 9.16, 27.96], [3.92, 13.37, 28.34], [1.96, 4.84, 52.17], [3.92, 6.25, 52.67], [3.92, 9.15, 52.68], [3.92, 7.7, 51.56], [1.96, 7.71, 51.19], [3.92, 6.31, 49.83], [3.92, 9.13, 49.84], [3.92, 4.86, 48.61], [1.96, 7.71, 48.58], [1.96, 4.85, 48.38], [3.92, 6.29, 47.12], [3.92, 9.14, 47.12], [1.96, 7.71, 45.85], [1.96, 4.85, 45.67], [3.92, 7.71, 45.62], [3.92, 6.25, 44.4], [3.92, 3.46, 44.4], [1.96, 4.86, 43.07], [3.92, 4.85, 42.76], [3.92, 6.2, 41.47], [3.92, 3.51, 41.48], [1.96, 7.71, 41.3], [3.92, 4.85, 39.3], [1.96, 6.36, 39.12], [1.96, 9.06, 39.12], [1.96, 7.71, 37.84], [3.92, 7.71, 37.53], [1.96, 6.32, 36.2], [1.96, 9.11, 36.2], [1.96, 4.85, 34.99], [3.92, 7.71, 34.93], [3.92, 4.85, 34.75], [1.96, 6.29, 33.49], [1.96, 9.14, 33.48], [3.92, 7.69, 32.2], [3.92, 4.88, 31.98], [1.96, 7.69, 31.97], [1.96, 6.24, 30.74], [1.96, 3.42, 30.75], [3.92, 4.81, 29.39], [1.96, 4.88, 28.99], [1.96, 6.2, 27.72], [1.96, 3.33, 28.0], [3.92, 7.76, 27.72], [1.96, 16.27, 52.17], [3.92, 0.53, 52.67], [3.92, 3.43, 52.68], [3.92, 1.99, 51.56], [1.96, 2.0, 51.19], [3.92, 0.59, 49.83], [3.92, 3.41, 49.84], [3.92, 16.29, 48.61], [1.96, 2.0, 48.58], [1.96, 16.29, 48.38], [3.92, 0.57, 47.12], [3.92, 3.42, 47.12], [1.96, 2.0, 45.85], [1.96, 16.29, 45.67], [3.92, 2.0, 45.62], [3.92, 0.53, 44.4], [3.92, 14.89, 44.4], [1.96, 16.29, 43.07], [3.92, 16.29, 42.76], [3.92, 0.48, 41.47], [3.92, 14.94, 41.48], [1.96, 1.99, 41.3], [3.92, 16.29, 39.3], [1.96, 0.65, 39.12], [1.96, 3.34, 39.12], [1.96, 2.0, 37.84], [3.92, 2.0, 37.53], [1.96, 0.6, 36.2], [1.96, 3.39, 36.2], [1.96, 16.29, 34.99], [3.92, 2.0, 34.93], [3.92, 16.29, 34.75], [1.96, 0.57, 33.49], [1.96, 3.42, 33.48], [3.92, 1.98, 32.16], [3.92, 16.28, 32.02], [1.96, 2.0, 32.02], [1.96, 0.55, 30.75], [1.96, 14.89, 30.75], [3.92, 16.28, 29.43], [1.96, 16.28, 29.06], [1.96, 0.62, 28.0], [1.96, 14.89, 27.84], [3.92, 2.01, 28.89]], "largest_force_eV_per_A": 0.04}, "notes_on_the_results": {"warnings": ["The joined cell has rearranged, moving an atom of Sr in Sr₂Ta₂O₇ by 1.2 Å, and another search could end elsewhere."]}, "run_times": ["structure search with the learned potential PET-MAD and D3 (188 atoms): 651 s on 16 vCPUs (AMD EPYC).", "r²SCAN+rVV10 potentials and edges of a bulk crystal in our DFT code, 2 runs (4 to 22 atoms): 6 to 7 s each on 16 vCPUs (AMD EPYC, Intel Xeon).", "HSE06 band edges of a bulk crystal in our DFT code (4 atoms): 7 s on 16 vCPUs (AMD EPYC).", "HSE06 band edges of a bulk crystal in our DFT code (22 atoms): 16 s on 60 vCPUs (Intel Xeon).", "r²SCAN+rVV10 relaxation of a slab in our DFT code, 3 runs (56 to 188 atoms): 38 to 920 s each on 16 vCPUs (AMD EPYC, Intel Xeon).", "r²SCAN+rVV10 single point of a slab in our DFT code, 3 runs (56 to 188 atoms): 54 to 486 s each on 16 vCPUs (Intel Xeon)."]}